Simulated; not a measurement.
{"property": "segregation of a dopant, solute or vacancy to a planar fault", "host": "TiN", "host_structure": "rock-salt", "fault": "top of the slip by 1/2[1 -1 0] on (1 1 0)", "guest": "Hf on a site of Ti", "series": ["Guests on sites of Ti at the top of the slip by 1/2[1 -1 0] on (1 1 0) in rock-salt TiN"], "definition": "A segregation energy is that of the cell with the guest at a site, less that with it at the reference, 11.4 Å from the fault's middle. A negative one means that the fault binds the guest. The crystal has slipped by 0.50 of the vector, where its energy is highest, so a negative one lowers the barrier to slip.", "method": "r²SCAN, with plane waves and PAW, in a fixed periodic cell of 120 sites, in which the faults lie 23 Å apart and the guest 7.3 Å from its images. The learned potential PET-MAD, which knows no charge, relaxed 15 starts, with the guest or its neighbours pushed off each site. r²SCAN relaxed every atom, from each ideal site, keeping each start's symmetry, with each atomic plane's centre held sideways. The plane waves faded out smoothly about a cutoff of 510 eV, with Gaussian smearing of 0.2 eV, and energies are taken to zero width. It was relaxed on 4×4×1 k-points, and its energy is on 10×10×2. The DFT code's search for lower electronic states ran on each final structure, on the coarser mesh, and included magnetic ones. PBEsol and RPBE repeated the main sites as single points on r²SCAN's structures, at 480 and 480 eV. The structures were scaled by 0.993 for PBEsol and 1.010 for RPBE, which brings the pure host to that functional's own volume. There is no spin–orbit coupling, and no vibration or temperature. Neighbours are listed out to 2.58 Å, or to 1.22 times the nearest one's distance if that is more.", "known_errors": "These segregation energies haven't been checked against measurements. Wider or longer cells, or denser k-meshes, moved the energies of ten substitutional solutes in nonmagnetic elemental metals by 0.005 eV (5%) on average, and at most by 0.02. Larger cells weren't tried in compounds. A search with three times the starts and no symmetry changed one of 13 cases drawn at random, none of them an interstitial, by over 0.01 eV. That was Ni in TiN, by 0.06, which can leave its site in several directions. A metal's expansion is an estimate, corrected by the finer mesh's stress and a guessed stiffness, and can differ by 0.05 Å from its relaxed structure's.", "segregation_energy_on_the_site_nearest_the_fault's_middle_eV": {"r2SCAN": 0.112, "PBEsol": 0.062, "RPBE": 0.114}, "agreement": "The methods agree on the sign. They span 0.052, or 54% of their mean size.", "lowest_site_near_the_fault": {"height_ang": 3.91, "segregation_energy_eV": {"r2SCAN": 0.032, "PBEsol": 0.026, "RPBE": 0.034}}, "sites": [{"height_ang": 1.0, "segregation_energy_eV": {"r2SCAN": 0.112, "PBEsol": 0.062, "RPBE": 0.114}, "r2SCAN": {"without_the_guest": {"neighbours_ang": "1 N at 1.997, 2 N at 2.047, 2 N at 2.116", "bader_charge_e": 1.76}, "neighbours_ang": "1 N at 2.055, 2 N at 2.119, 2 N at 2.154", "move_off_the_site_ang": 0.04, "bader_charge_e": 2.07, "segregation_on_the_coarser_mesh_eV": 0.105}}, {"height_ang": 2.41, "segregation_energy_eV": {"r2SCAN": 0.054, "PBEsol": 0.039, "RPBE": 0.053}, "r2SCAN": {"without_the_guest": {"neighbours_ang": "2 N at 2.065, 2 N at 2.116, 2 N at 2.128", "bader_charge_e": 1.86}, "neighbours_ang": "2 N at 2.124, 2 N at 2.153, 2 N at 2.182", "move_off_the_site_ang": 0.02, "bader_charge_e": 2.19, "segregation_on_the_coarser_mesh_eV": 0.05}}, {"height_ang": 3.91, "segregation_energy_eV": {"r2SCAN": 0.032, "PBEsol": 0.026, "RPBE": 0.034}, "r2SCAN": {"without_the_guest": {"neighbours_ang": "2 N at 2.116, 4 N at 2.124", "bader_charge_e": 1.81}, "neighbours_ang": "2 N at 2.154, 2 N at 2.159, 2 N at 2.179", "move_off_the_site_ang": 0.02, "bader_charge_e": 2.15, "segregation_on_the_coarser_mesh_eV": 0.033}}, {"height_ang": 9.9, "segregation_energy_eV": {"r2SCAN": 0.007}, "r2SCAN": {"without_the_guest": {"neighbours_ang": "6 N at 2.116", "bader_charge_e": 1.83}, "neighbours_ang": "2 N at 2.154, 4 N at 2.162", "move_off_the_site_ang": 0.0, "bader_charge_e": 2.18, "segregation_on_the_coarser_mesh_eV": 0.003}}, {"height_ang": 11.39, "role": "the reference", "stands_at_eV": 0.0, "r2SCAN": {"without_the_guest": {"neighbours_ang": "6 N at 2.116", "bader_charge_e": 1.83}, "neighbours_ang": "2 N at 2.152, 4 N at 2.161", "move_off_the_site_ang": 0.0, "bader_charge_e": 2.19}}], "relaxation_volume_at_the_reference_from_the_cell's_pressure_r2SCAN_ang3": 5.1, "clean_fault_r2SCAN": {"energy_mJ_per_m2": 1446, "expansion_along_the_normal_ang": 0.37, "volume_for_each_site_ang3": 9.63}, "perfect_crystal_r2SCAN": {"space_group": "Fm-3m (225)", "unstrained_cell_to_which_the_indices_refer": {"a_ang": 4.232, "b_ang": 4.232, "c_ang": 4.232, "alpha": 90.0, "beta": 90.0, "gamma": 90.0}, "bulk_modulus_at_fixed_shape_and_sites_GPa": 296}, "structures_r2SCAN": {"about": "The atoms are those nearest the guest, in Å from it, with z along the fault's normal.", "cell_ang": [[5.985, -4.232, 0.0], [5.985, 4.232, 0.0], [0.0, -2.116, 22.804]], "at_a_height_of_1.0_ang": ["Hf 0.000 0.000 0.000", "N 0.000 0.000 -2.055", "N -1.521 0.000 1.476", "N 1.521 0.000 1.476", "N 0.000 -2.153 0.013", "N 0.000 2.154 0.012", "Ti 0.000 2.172 -2.018", "Ti 0.000 -2.170 -2.018", "Ti 0.000 0.001 2.995", "Ti -1.508 2.150 1.477", "Ti 1.508 2.150 1.477", "Ti -1.508 -2.150 1.477", "Ti 1.508 -2.150 1.477", "Ti 3.020 0.000 0.037", "Ti -3.020 0.000 0.037", "N 2.986 0.000 -1.957", "N -2.986 0.000 -1.957", "N 0.000 2.116 2.974", "N 0.000 -2.116 2.974", "N -2.992 -2.116 0.028", "N 2.992 -2.116 0.028", "Ti -1.502 0.000 -3.408", "Ti 1.502 0.000 -3.408"], "at_the_reference": ["Hf 0.000 0.000 0.000", "N 0.000 -2.152 0.000", "N 0.000 2.152 0.000", "N 1.524 0.000 -1.532", "N -1.524 0.000 1.532", "N 1.524 0.000 1.532", "N -1.524 0.000 -1.532", "Ti 3.027 0.000 0.000", "Ti -3.027 0.000 0.000", "Ti 1.517 -2.146 1.521", "Ti 1.517 -2.146 -1.521", "Ti -1.517 2.146 1.521", "Ti -1.517 2.146 -1.521", "Ti 1.517 2.146 1.521", "Ti 1.517 2.146 -1.521", "Ti -1.517 -2.146 1.521", "Ti -1.517 -2.146 -1.521", "Ti 0.000 0.000 -3.052", "Ti 0.000 0.000 3.052", "N -2.993 2.116 0.000", "N 2.993 2.116 0.000", "N 0.000 -2.117 3.005", "N 0.000 2.117 -3.005", "N 0.000 -2.117 -3.005", "N 0.000 2.117 3.005"]}, "run_times": ["r²SCAN relaxation of the perfect crystal, in the DFT code (2 atoms): 21 s on 8 vCPUs (AMD EPYC).", "r²SCAN single points of the perfect crystal, in the DFT code (30 atoms): 442 s on 8 vCPUs (AMD EPYC).", "r²SCAN relaxations and single points along a slip, in the DFT code, 6 runs (30 atoms): 153 to 212 s each on 16 vCPUs (AMD EPYC).", "a search of a guest's sites and forms on the learned potential PET-MAD (120 atoms): 63 s on 16 vCPUs (AMD EPYC).", "r²SCAN runs of the wide cell without a guest, in the DFT code, 2 runs (120 atoms): 268 to 891 s each on 16 vCPUs (AMD EPYC, AMD EPYC 9755).", "r²SCAN relaxation and single point of a guest at one site, in the DFT code, 5 runs (120 atoms): 1,283 to 2,682 s each on 16 vCPUs (AMD EPYC, Intel Xeon).", "PBEsol search for the perfect crystal's volume, in the DFT code (2 atoms): 8 s on 8 vCPUs (AMD EPYC).", "PBEsol single points on r²SCAN's structures, in the DFT code, 4 runs (120 atoms): 284 to 1,460 s each on 16 vCPUs (AMD EPYC 9755, Intel Xeon).", "RPBE search for the perfect crystal's volume, in the DFT code (2 atoms): 6 s on 8 vCPUs (AMD EPYC).", "RPBE single points on r²SCAN's structures, in the DFT code, 4 runs (120 atoms): 268 to 911 s each on 16 vCPUs (AMD EPYC, AMD EPYC 9755)."]}